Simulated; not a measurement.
{"material": "P-3m1 CaO₂H₂(0001) on Fm-3m K₂PdCl₆(111)", "family": "junctions of semiconductors and insulators", "design": {"substrate": "K2PdCl6", "film": "CaO2H2", "fit": 1}, "method": "One abrupt interface between two stoichiometric slabs in vacuum, at 0 K, with the film strained to the substrate. Indices are on the axes of each space group's standard setting. Each crystal was relaxed beforehand in r²SCAN+rVV10 in VASP. The learned potential PET-MAD ranked its faces and endings, and with D3 chose the arrangement, and but for magnetic metals and some other magnets set the film's thinning and inner displacements and each slab's far face, which DFT holds as they are. r²SCAN+rVV10 in our DFT code (PAW, 480 eV, dipole correction) relaxed up to 6 Å on each side of the interface, and the same atoms of each slab alone, for up to three pairs of endings. The values are those of the pair with the highest work of separation less the cost of its two cuts, which is the potential's less what the bare slabs gain in DFT. Band edges are those of the unstrained bulk crystals in HSE06, plus any spin–orbit shift from r²SCAN in VASP, lined up by the atoms' potentials in each slab's middle, and followed to the interface along any field there.", "check_against_measurements": {"summary": "The valence offsets were compared with published measurements on 103 pairs, whatever face was measured, and the conduction offsets on 40, many of them derived from measured gaps. They were 0.91 and 0.93 eV off (root mean square). Half of the valence offsets were within 0.38 eV, but 19 missed by over 1 eV, and the worst by 3.9 eV. Sorted afterwards, those with a face that is said to be made neutral by a partly filled plane, or with a warning of a field, did no better than predicting no change, and those with a gap of over 6 eV were about 1.2 eV off. The work and the dipole are unchecked. About a fifth of the library was added after this comparison: most of its magnets, ordered alloys and semimetals, every crystal of over 24 atoms, and those with Pr, Nd or a noble gas.", "properties": {"valence offset": {"bar": "missed, with a mean error in a change of 0.92 eV, against a bar of 0.35 and 1.76 for predicting no change", "least_change_taken_as_resolved": "0.95 eV"}, "conduction offset": {"bar": "missed, with a mean error in a change of 0.70 eV, against a bar of 0.35 and 1.42 for predicting no change", "least_change_taken_as_resolved": "0.95 eV"}}}, "known_limit": "Our DFT code often warns that a k-mesh, which is shifted off Γ, lacks the crystal's symmetry. For 107 bulk crystals with that warning, the HSE06 gaps were within 0.1 eV of VASP's. Its effect on the slabs is untested.", "warnings": ["Nothing tests how far the two crystals would react in time, or whether this interface could be grown. Other faces, endings or oxygen contents can give very different values."], "substrate": {"formula": "K2PdCl6", "space_group": "Fm-3m", "lattice_lengths_A": [9.62, 9.62, 9.62], "face": "(111)", "cells_in_the_ending": 1, "outer_planes_before_relaxing": "KCl₃, Pd at 1.4 Å, KCl₃ at 2.7 Å", "on_the_relaxed_bare_face": "each element's outermost atom lies at a depth of 0.0 Å for Cl, 0.2 Å for K and 1.3 Å for Pd", "hse06_gap_eV": 2.14, "r2scan_rvv10_gap_without_spin_orbit_coupling_eV": 1.23, "spin_orbit_coupling_included": true, "bare_ionisation_energy_eV": 7.71, "bare_electron_affinity_eV": 5.58}, "film": {"formula": "CaO2H2", "space_group": "P-3m1", "lattice_lengths_A": [3.573, 3.573, 4.729], "face": "(0001)", "cells_in_the_ending": 1, "outer_planes_before_relaxing": "H, O at 1.0 Å, Ca at 2.1 Å", "on_the_relaxed_bare_face": "each element's outermost atom lies at a depth of 0.0 Å for H, 1.0 Å for O and 2.2 Å for Ca", "note": "The lattice lengths are the unstrained crystal's, and the bare levels the strained film's.", "hse06_gap_eV": 6.14, "r2scan_rvv10_gap_without_spin_orbit_coupling_eV": 4.93, "spin_orbit_coupling_included": false, "bare_ionisation_energy_eV": 5.78, "bare_electron_affinity_eV": -0.36}, "fit": "4 cells of CaO₂H₂(0001) on 1 of K₂PdCl₆(111), with [2-1-10] along [10-1], in 40.1 Å² and 116 atoms; the film is strained by −4.8% and −4.8% in the plane and +2.9% along its normal", "values": {"valence_offset_eV": 0.8, "conduction_offset_eV": 4.81, "work_of_separation_J_per_m2": 0.36, "shortest_distance_across_A": 2.59, "interface_dipole_eV": -1.13, "alignment": "staggered (type II), with the lower conduction edge in K₂PdCl₆ and the higher valence edge in CaO₂H₂"}, "standard_errors": {}, "definitions": {"valence_offset_eV": "The film's valence edge less the substrate's.", "conduction_offset_eV": "The film's conduction edge less the substrate's.", "work_of_separation_J_per_m2": "The energy to part the interface into two relaxed slabs, with the film still strained.", "shortest_distance_across_A": "The shortest distance between an atom of the substrate and one of the film.", "interface_dipole_eV": "How far joining raises the film's levels against the substrate's, from where a common vacuum level puts them."}, "search": ["the learned potential PET-MAD, with D3's dispersion, relaxed 32 placings, and has a work of separation of 0.48 J/m² for this one", "K₂PdCl₆ ends, before relaxing and in one cell of its face, in KCl₃, Pd at 1.4 Å, KCl₃ at 2.7 Å", "CaO₂H₂ ends, before relaxing and in one cell of its face, in H, O at 1.0 Å, Ca at 2.1 Å"], "other_endings": [], "bonding": "shortest distance across 2.59 Å (H–Cl, the film's atom first); contacts within 1.17 times their covalent radii and 0.7 Å of both atoms' shortest: none", "structure": {"cell_A": [[6.802, 0.0, 0.0], [-3.401, 5.891, 0.0], [0.0, 0.0, 53.76]], "symbols": "K Cl Cl Cl Pd Cl Cl Cl K K Cl Cl Cl Pd Cl Cl Cl K K Cl Cl Cl Pd Cl Cl Cl K K Cl Cl Cl Pd Cl Cl Cl K H O Ca O H H O Ca O H H O Ca O H H O Ca O H H O Ca O H H O Ca O H H O Ca O H H O Ca O H H O Ca O H H O Ca O H H O Ca O H H O Ca O H H O Ca O H H O Ca O H H O Ca O H H O Ca O H", "substrate_atoms": 36, "positions_from_the_learned_potential_A": [[0.01, 3.92, 6.92], [5.16, 0.95, 6.71], [3.4, 3.99, 6.71], [1.65, 0.95, 6.71], [-3.39, 5.89, 8.04], [-1.77, 4.95, 9.41], [0.0, 1.88, 9.41], [1.78, 4.95, 9.4], [3.41, 1.96, 9.49], [-3.4, 5.89, 12.27], [1.76, 2.91, 12.32], [3.4, 0.07, 12.32], [5.04, 2.91, 12.32], [3.4, 1.96, 13.66], [5.04, 1.02, 15.0], [3.4, 3.86, 15.0], [1.76, 1.02, 15.0], [-0.0, 3.93, 15.05], [3.4, 1.96, 17.82], [-1.64, 4.88, 17.87], [-0.0, 2.03, 17.87], [1.64, 4.88, 17.87], [-0.0, 3.93, 19.21], [1.64, 2.98, 20.55], [-0.0, 5.82, 20.55], [-1.64, 2.98, 20.55], [-3.4, 5.89, 20.6], [-0.0, 3.93, 23.28], [5.16, 0.95, 23.49], [3.4, 4.01, 23.48], [1.63, 0.96, 23.48], [-0.0, 0.01, 24.83], [-1.74, 4.94, 26.18], [0.0, 1.93, 26.18], [1.75, 4.94, 26.18], [3.39, 1.97, 26.05], [0.1, 5.88, 47.05], [0.09, 5.87, 46.1], [3.49, 1.95, 44.89], [5.19, 0.97, 43.67], [5.19, 0.97, 42.71], [0.09, 5.88, 42.16], [0.08, 5.88, 41.2], [3.49, 1.95, 39.98], [5.19, 0.97, 38.76], [5.19, 0.97, 37.79], [0.09, 5.88, 37.3], [0.08, 5.88, 36.33], [3.49, 1.95, 35.11], [5.19, 0.97, 33.89], [5.37, 0.88, 32.95], [3.58, 0.12, 32.36], [3.43, 0.06, 31.42], [3.45, 2.0, 30.1], [5.17, 1.01, 29.0], [5.41, 0.87, 28.08], [-3.3, 5.88, 47.05], [-3.31, 5.87, 46.1], [0.09, 1.95, 44.89], [1.79, 0.97, 43.67], [1.79, 0.97, 42.71], [-3.32, 5.88, 42.16], [-3.32, 5.88, 41.2], [0.08, 1.95, 39.98], [1.78, 0.97, 38.76], [1.79, 0.97, 37.79], [-3.31, 5.88, 37.3], [-3.32, 5.88, 36.33], [0.08, 1.95, 35.11], [1.78, 0.97, 33.89], [1.87, 0.99, 32.93], [-3.18, 5.85, 32.4], [0.02, 0.05, 31.47], [0.05, 2.0, 30.19], [1.74, 1.0, 29.0], [1.48, 0.82, 28.09], [1.8, 2.93, 47.05], [1.79, 2.93, 46.1], [1.79, 4.89, 44.89], [3.49, 3.91, 43.67], [3.49, 3.91, 42.71], [1.79, 2.94, 42.16], [1.78, 2.93, 41.2], [1.79, 4.9, 39.98], [3.49, 3.92, 38.76], [3.49, 3.92, 37.79], [1.79, 2.93, 37.3], [1.78, 2.93, 36.33], [1.79, 4.9, 35.11], [3.49, 3.92, 33.89], [3.46, 3.88, 32.93], [1.72, 2.96, 32.36], [1.78, 2.97, 31.41], [1.75, 4.94, 30.19], [3.45, 3.98, 29.01], [3.47, 4.25, 28.08], [-1.6, 2.93, 47.05], [-1.61, 2.93, 46.1], [-1.61, 4.89, 44.89], [0.09, 3.91, 43.67], [0.09, 3.91, 42.71], [-1.61, 2.94, 42.16], [-1.62, 2.93, 41.2], [-1.62, 4.9, 39.98], [0.08, 3.92, 38.76], [0.09, 3.92, 37.79], [-1.61, 2.93, 37.3], [-1.62, 2.93, 36.33], [-1.62, 4.9, 35.11], [0.08, 3.92, 33.89], [-0.01, 3.95, 32.93], [5.08, 2.83, 32.36], [-1.67, 2.98, 31.42], [-1.66, 4.95, 30.21], [0.04, 3.97, 29.06], [0.03, 3.98, 28.1]], "relaxed_positions_A": [[0.01, 3.92, 6.92], [5.16, 0.95, 6.71], [3.4, 3.99, 6.71], [1.65, 0.95, 6.71], [-3.39, 5.89, 8.04], [-1.77, 4.95, 9.41], [0.0, 1.88, 9.41], [1.78, 4.95, 9.4], [3.41, 1.96, 9.49], [-3.4, 5.89, 12.27], [1.76, 2.91, 12.32], [3.4, 0.07, 12.32], [5.04, 2.91, 12.32], [3.4, 1.96, 13.66], [5.04, 1.02, 15.0], [3.4, 3.86, 15.0], [1.76, 1.02, 15.0], [0.0, 3.93, 15.05], [3.4, 1.96, 17.82], [-1.64, 4.88, 17.87], [0.0, 2.03, 17.87], [1.64, 4.88, 17.87], [0.0, 3.93, 19.21], [1.64, 2.98, 20.55], [0.0, 5.82, 20.55], [-1.64, 2.98, 20.55], [-3.4, 5.89, 20.6], [0.0, 3.93, 23.4], [5.16, 0.95, 23.47], [3.4, 4.0, 23.47], [1.64, 0.96, 23.45], [0.0, 0.01, 24.8], [-1.74, 4.95, 26.13], [0.01, 1.92, 26.13], [1.76, 4.95, 26.15], [3.41, 1.98, 26.4], [0.08, 5.89, 47.01], [0.07, 5.89, 46.06], [3.47, 1.96, 44.85], [5.17, 0.98, 43.63], [5.17, 0.98, 42.67], [0.07, 5.9, 42.12], [0.07, 5.89, 41.16], [3.47, 1.97, 39.94], [5.17, 0.98, 38.72], [5.17, 0.98, 37.76], [0.07, 5.89, 37.26], [0.07, 5.89, 36.29], [3.47, 1.97, 35.07], [5.17, 0.98, 33.85], [5.39, 0.88, 32.92], [3.6, 0.13, 32.33], [3.44, 0.05, 31.39], [3.45, 1.99, 30.12], [5.16, 1.0, 28.95], [5.48, 0.82, 28.06], [-3.32, 5.89, 47.01], [-3.33, 5.89, 46.06], [0.07, 1.96, 44.85], [1.77, 0.98, 43.63], [1.77, 0.98, 42.67], [-3.33, 5.9, 42.12], [-3.33, 5.89, 41.16], [0.07, 1.97, 39.94], [1.77, 0.98, 38.72], [1.77, 0.98, 37.76], [-3.33, 5.89, 37.26], [-3.33, 5.89, 36.29], [0.07, 1.97, 35.07], [1.77, 0.98, 33.85], [1.87, 1.02, 32.9], [-3.17, 5.85, 32.37], [0.02, 0.04, 31.43], [0.05, 1.99, 30.19], [1.76, 1.0, 28.94], [1.42, 0.79, 28.07], [1.78, 2.95, 47.01], [1.77, 2.94, 46.06], [1.77, 4.91, 44.85], [3.47, 3.92, 43.63], [3.47, 3.93, 42.67], [1.77, 2.95, 42.12], [1.77, 2.95, 41.16], [1.77, 4.91, 39.94], [3.47, 3.93, 38.72], [3.47, 3.93, 37.76], [1.77, 2.95, 37.26], [1.77, 2.95, 36.29], [1.77, 4.91, 35.07], [3.47, 3.93, 33.85], [3.42, 3.88, 32.89], [1.68, 2.98, 32.33], [1.78, 2.95, 31.38], [1.75, 4.93, 30.19], [3.45, 3.95, 28.95], [3.47, 4.33, 28.07], [-1.62, 2.95, 47.01], [-1.63, 2.94, 46.06], [-1.63, 4.91, 44.85], [0.07, 3.92, 43.63], [0.07, 3.93, 42.67], [-1.63, 2.95, 42.12], [-1.63, 2.95, 41.16], [-1.63, 4.91, 39.94], [0.07, 3.93, 38.72], [0.07, 3.93, 37.76], [-1.63, 2.95, 37.26], [-1.63, 2.95, 36.29], [-1.63, 4.91, 35.07], [0.07, 3.93, 33.85], [-0.06, 3.99, 32.9], [5.07, 2.82, 32.33], [-1.67, 2.96, 31.38], [-1.65, 4.94, 30.22], [0.04, 3.96, 29.02], [0.02, 3.97, 28.06]], "largest_force_eV_per_A": 0.044}, "notes_on_the_results": {"warnings": ["In the slab of CaO₂H₂, the elements' potentials have shifted from the bulk's by amounts that differ by 0.38 eV, and their mean places its edges."]}, "run_times": ["structure search with the learned potential PET-MAD and D3 (116 atoms): 306 s on 16 vCPUs (AMD EPYC).", "r²SCAN+rVV10 potentials and edges of a bulk crystal in our DFT code, 2 runs (5 to 9 atoms): 5 to 6 s each on 16 vCPUs (AMD EPYC).", "HSE06 band edges of a bulk crystal in our DFT code, 2 runs (5 to 9 atoms): 4 to 10 s each on 16 vCPUs (AMD EPYC).", "r²SCAN+rVV10 relaxation of a slab in our DFT code, 3 runs (36 to 116 atoms): 33 to 347 s each on 16 vCPUs (Intel Xeon).", "r²SCAN+rVV10 single point of a slab in our DFT code, 3 runs (36 to 116 atoms): 29 to 118 s each on 16 vCPUs (Intel Xeon)."]}